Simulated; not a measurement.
{"formula": "MgTe2F10", "space_group": "Ibam", "property": "lattice thermal conductivity", "of": {"temperature_K": 300}, "method": {"name": "harmonic phonons by finite displacements in r²SCAN+rVV10", "program": "Our DFT code for the forces and phonopy 4.13 for the interpolation, with our own scripts for the force constants and sums", "known_error": "In our tests of r²SCAN, 11 of 136 crystals with a measured structure had an imaginary mode, and in 7 crystals whose lowest mode was at 20i to 73i cm⁻¹, VASP's lay within 9 cm⁻¹ of it."}, "notes": ["Wavevectors q are in the reciprocal axes of the conventional cell.", "The values leave out spin–orbit coupling.", "The remaining notes are on the crystal's structure and ground state.", "The gap of a halide in r²SCAN+rVV10 is typically 25 to 35% too narrow, by our tests."], "values": {"conductivity_W_per_m_K": null}, "structure": {"cell": {"a": 4.365, "b": 17.076, "c": 9.415}, "sites": [["Mg", "4a", 0, 0, 0.25], ["Te", "8j", 0.0717, 0.3521, 0], ["F", "8j", 0.2245, 0.5674, 0], ["F", "16k", 0.2052, 0.3075, 0.364], ["F", "16k", 0.2354, 0.429, 0.1554]], "relaxed_in": "r²SCAN+rVV10", "starting_structure": "a guess, made by putting other elements into another crystal's structure, and relaxing or resizing it with learned potentials"}, "ground_state": {"method": "r²SCAN+rVV10", "program": "our DFT code", "energy_above_hull_meV_per_atom": 55, "magnetic_order": "none"}, "notes_on_the_results": {"notes": ["No conductivity was calculated, since the Boltzmann equation needs every phonon to be real.", "There are imaginary modes at 3 of the 5 wavevectors that were calculated. The lowest calculated mode is 66i cm⁻¹ at q = (1/2, 1/2, 0). It has 42% of its kinetic energy on F, 33% on Te and 25% on Mg, and moves the atoms mostly along c. Mg moves furthest. So the crystal would distort at 0 K, unless zero-point motion prevents it. Heat can make such a structure stable, which harmonic phonons can't show.", "The remaining notes are on the crystal's structure and ground state.", "The crystal's relaxation began in space group C2/c with 26 atoms in the primitive cell, and ended within 0.03 Å of the higher symmetry of space group Ibam."]}, "run_times": {"this_property": ["Our DFT code, r²SCAN+rVV10 single point, 96 runs: from 11 s (26 atoms, 64 k-points) to 85 s (52 atoms, 32 k-points) on 16 vCPUs, summing to 54 min.", "Our DFT code, r²SCAN DFPT permittivity and Born charges with their ground state (26 atoms, 36 k-points, further k-points of its own for the field's response): 32 s on 16 vCPUs (AMD EPYC).", "phonopy, phonon spectrum and thermal properties from given force constants (26 atoms): 12 s on 4 vCPUs (AMD EPYC).", "phonopy, phonon density of states from given force constants (26 atoms): 5 s on 4 vCPUs (AMD EPYC).", "Together these used 15 vCPU-hours."]}}